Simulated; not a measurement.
{"material": "Fd-3m YRh₂(100) on I-42m Cu₂ZnGeS₄(001)", "family": "metals on semiconductors and insulators", "design": {"substrate": "Cu2ZnGeS4", "film": "YRh2", "fit": 1}, "method": "One abrupt interface between two stoichiometric slabs in vacuum, at 0 K, with the film strained to the substrate. Indices are on the axes of each space group's standard setting. Each crystal was relaxed beforehand in r²SCAN+rVV10 in VASP. The learned potential PET-MAD ranked its faces and endings, and with D3 chose the arrangement, and but for magnetic metals and some other magnets set the film's thinning and inner displacements and each slab's far face, which DFT holds as they are. r²SCAN+rVV10 in our DFT code (PAW, 480 eV, dipole correction) relaxed up to 6 Å on each side of the interface, and the same atoms of each slab alone, for up to three pairs of endings. The values are those of the pair with the highest work of separation less the cost of its two cuts, which is the potential's less what the bare slabs gain in DFT. Band edges are those of the unstrained bulk crystals in HSE06, plus any spin–orbit shift from r²SCAN in VASP, lined up by the atoms' potentials in each slab's middle, and followed to the interface along any field there.", "check_against_measurements": {"summary": "The barriers were compared with published measurements on 249 pairs, whatever face was measured and with a pair's two barriers related by its measured gap, and were 0.45 eV off for electrons and 0.53 for holes (root mean square), with the largest misses on wide gaps. Their differences between two substrates under one metal beat predicting none, though for electrons only narrowly without the gaps of over 5 eV, but those between two metals on one substrate didn't: they were 0.44 eV off against 0.38, though 70% of those measured at 0.2 eV or more had the right sign. The works were compared with those of 62 pairs, mostly from liquid drops on ceramics or glass and then raised by 28% (the median by which the solid metals' calculated surface energies exceed their liquids' measured surface tensions), and were 0.76 J/m² too high on average, most of all on nitrides, SiC and diamond, and their differences were worse than predicting none (1.04 against 0.54 J/m²). The dipole is unchecked. Where two metals' barriers were calculated to differ by 0.65 eV or more, the measured difference was typically a third of that, so a ranking of metals is the calculation's, and may not hold in real contacts. The 25 electron barriers that were calculated at 0.6 eV or less, with 1.5 eV or more for holes, were 0.5 eV too low on average. About a fifth of the library was added after this comparison: most of its magnets, ordered alloys and semimetals, every crystal of over 24 atoms, and those with Pr, Nd or a noble gas. Eleven electron barriers with those metals, seven of them Cr's, were then 0.77 eV off, or 0.43 without Cr on BN, which was 2.2 eV too low. Three more were stopped unfinished.", "properties": {"electron barrier": {"bar": "missed, with an error in a change of substrate of 0.63 eV, against a bar of 0.40 and 1.31 for predicting no change", "least_change_taken_as_resolved": "0.65 eV"}, "hole barrier": {"bar": "missed, with an error in a change of substrate of 0.80 eV, against a bar of 0.40 and 1.71 for predicting no change", "least_change_taken_as_resolved": "0.8 eV"}}, "failed": {"a barrier's change between two metals on one substrate": "an error of 0.44 eV, against a bar of 0.40 and 0.38 for predicting no change", "work of separation": "an error in a change of 1.04 J/m², against a bar of 0.45 and 0.54 for predicting no change"}}, "warnings": ["Nothing tests how far the two crystals would react in time, or whether this interface could be grown. Other faces, endings or oxygen contents can give very different values."], "caution": "Some of these results are doubtful; see the notes after them.", "substrate": {"formula": "Cu2ZnGeS4", "space_group": "I-42m", "lattice_lengths_A": [5.262, 5.262, 10.58], "face": "(001)", "cells_in_the_ending": 1, "outer_planes_before_relaxing": "Cu, S₂ at 1.3 Å, ZnGe at 2.6 Å (the cut goes through a plane of Cu₂, and leaves it partly filled, with Cu)", "on_the_relaxed_bare_face": "each element's outermost atom lies at a depth of 0.0 Å for Cu, 0.3 Å for S, 1.6 Å for Zn and 1.7 Å for Ge", "hse06_gap_eV": 1.66, "r2scan_rvv10_gap_without_spin_orbit_coupling_eV": 0.8, "spin_orbit_coupling_included": true, "bare_ionisation_energy_eV": 5.42, "bare_electron_affinity_eV": 3.75}, "film": {"formula": "YRh2", "space_group": "Fd-3m", "lattice_lengths_A": [7.482, 7.482, 7.482], "face": "(100)", "cells_in_the_ending": 1, "outer_planes_before_relaxing": "Y, Rh₂ at 0.9 Å, Y at 1.9 Å, Rh₂ at 2.8 Å", "on_the_relaxed_bare_face": "each element's outermost atom lies at a depth of 0.0 Å for Y and 0.9 Å for Rh", "note": "The lattice lengths are the unstrained crystal's, and the bare levels the strained film's.", "bare_work_function_eV": 3.2}, "fit": "1 cell of YRh₂(100) on 1 of Cu₂ZnGeS₄(001), with [01-1] along [100], in 27.7 Å² and 61 atoms; the film is strained by −0.5% and −0.5% in the plane and +0.8% along its normal", "values": {"electron_barrier_eV": 1.05, "hole_barrier_eV": 0.61, "work_of_separation_J_per_m2": 2.29, "shortest_distance_across_A": 2.3, "interface_dipole_eV": -1.61}, "standard_errors": {"work_of_separation_J_per_m2": 0.14, "electron_barrier_eV": 0.33, "hole_barrier_eV": 0.33, "interface_dipole_eV": 0.84, "shortest_distance_across_A": 0.1}, "definitions": {"electron_barrier_eV": "The substrate's conduction edge less the Fermi level.", "hole_barrier_eV": "The Fermi level less the substrate's valence edge.", "work_of_separation_J_per_m2": "The energy to part the interface into two relaxed slabs, with the film still strained.", "shortest_distance_across_A": "The shortest distance between an atom of the substrate and one of the film.", "interface_dipole_eV": "How far joining raises the film's levels against the substrate's, from where a common vacuum level puts them.", "standard_errors": "Rough allowances for tied endings, a field in a slab, charge in r²SCAN's bands or a semimetal's gap on the k-mesh. They aren't statistical, and leave out the method's own error."}, "search": ["the learned potential PET-MAD, with D3's dispersion, relaxed 48 placings of 3 pairs of endings, and has a work of separation of 2.15 J/m² for this one", "Cu₂ZnGeS₄ ends, before relaxing and in one cell of its face, in Cu, S₂ at 1.3 Å, ZnGe at 2.6 Å (the cut goes through a plane of Cu₂, and leaves it partly filled, with Cu)", "YRh₂ ends, before relaxing and in one cell of its face, in Y, Rh₂ at 0.9 Å, Y at 1.9 Å, Rh₂ at 2.8 Å"], "other_endings": ["in the same DFT with YRh₂ ending in Rh, Y at 0.9 Å, Rh₂ at 1.9 Å, Y at 2.8 Å (the cut goes through a plane of Rh₂, and leaves it partly filled, with Rh), which ranks 0.18 J/m² behind: electron barrier 0.64 eV, hole barrier 1.02 eV, dipole −0.66 eV and work of separation 2.28 J/m², with a bare work function of 3.74 eV for YRh₂ and Rh–S nearest across (its joined cell's furthest atom, of Rh, moved 0.39 Å)", "in the same DFT with YRh₂ ending in Rh₂, Y at 0.9 Å, Rh₂ at 1.9 Å, Y at 2.8 Å, which ranks 0.28 J/m² behind: electron barrier 0.53 eV, hole barrier 1.13 eV, dipole +0.02 eV and work of separation 2.01 J/m², with a bare work function of 4.31 eV for YRh₂ and Rh–S nearest across (its joined cell's furthest atom, of Y, moved 0.20 Å)", "another pair of endings ties with the first, in this ranking or in the potential's alone, so its values could have come first"], "bonding": "shortest distance across 2.30 Å (Rh–S, the film's atom first); contacts within 1.17 times their covalent radii and 0.7 Å of both atoms' shortest: Rh–S 7.2 per nm² at 2.30–2.37 Å, Rh–Cu 7.2 per nm² at 2.49–2.57 Å, Y–S 10.8 per nm² at 2.70–2.74 Å, Y–Cu 10.8 per nm² at 3.05–3.16 Å", "structure": {"cell_A": [[5.262, 0.0, 0.0], [0.0, 5.262, 0.0], [0.0, 0.0, 51.84]], "symbols": "Cu S S Zn Ge S S Cu Cu S S Zn Ge S S Cu Cu S S Zn Ge S S Cu Cu S S Zn Ge S S Cu Cu S S Zn Ge S S Cu Rh Rh Y Rh Rh Y Rh Rh Y Rh Rh Y Rh Rh Y Rh Rh Y Rh Rh Y", "substrate_atoms": 40, "positions_from_the_learned_potential_A": [[2.62, 0.0, 6.77], [1.22, 1.54, 7.03], [4.03, 3.74, 7.03], [5.26, 0.0, 8.37], [2.63, 2.63, 8.41], [1.36, 3.93, 9.76], [3.9, 1.35, 9.76], [0.0, 2.63, 11.04], [2.63, 0.0, 11.07], [3.99, 3.99, 12.36], [1.28, 1.28, 12.36], [2.63, 2.63, 13.71], [0.0, 0.0, 13.71], [3.99, 1.28, 15.05], [1.28, 3.99, 15.05], [2.63, 0.0, 16.35], [0.0, 2.63, 16.35], [1.36, 1.36, 17.65], [3.91, 3.91, 17.65], [0.0, 0.0, 19.0], [2.63, 2.63, 19.0], [1.36, 3.91, 20.34], [3.91, 1.36, 20.34], [0.0, 2.63, 21.64], [2.63, 0.0, 21.64], [3.99, 3.99, 22.94], [1.28, 1.28, 22.94], [2.63, 2.63, 24.29], [0.0, 0.0, 24.29], [3.99, 1.28, 25.63], [1.28, 3.99, 25.63], [2.62, 0.0, 26.93], [5.23, 2.67, 26.93], [1.32, 1.36, 28.21], [3.91, 3.95, 28.25], [5.22, 0.09, 29.6], [2.77, 2.47, 29.57], [1.36, 3.84, 30.73], [4.0, 1.27, 31.32], [2.53, 4.88, 32.22], [3.81, 3.54, 45.07], [1.23, 3.54, 45.06], [2.52, 0.91, 44.46], [5.15, 4.87, 43.32], [5.14, 2.19, 43.32], [2.52, 3.54, 42.44], [1.23, 0.91, 41.48], [3.81, 0.91, 41.47], [5.15, 3.54, 40.56], [2.51, 2.22, 39.58], [2.51, 4.85, 39.58], [5.14, 0.91, 38.63], [3.84, 3.55, 37.7], [1.19, 3.54, 37.68], [2.53, 0.9, 36.8], [5.14, 4.84, 35.76], [5.11, 2.21, 35.77], [2.55, 3.52, 35.0], [1.38, 0.91, 34.1], [3.95, 0.82, 33.82], [5.17, 3.32, 32.92]], "relaxed_positions_A": [[2.62, 0.0, 6.77], [1.22, 1.54, 7.03], [4.03, 3.74, 7.03], [5.26, 0.0, 8.37], [2.63, 2.63, 8.41], [1.36, 3.93, 9.76], [3.9, 1.35, 9.76], [0.0, 2.63, 11.04], [2.63, 0.0, 11.07], [3.99, 3.99, 12.36], [1.28, 1.28, 12.36], [2.63, 2.63, 13.71], [0.0, 0.0, 13.71], [3.99, 1.28, 15.05], [1.28, 3.99, 15.05], [2.63, 0.0, 16.35], [0.0, 2.63, 16.35], [1.36, 1.36, 17.65], [3.91, 3.91, 17.65], [0.0, 0.0, 19.0], [2.63, 2.63, 19.0], [1.36, 3.91, 20.34], [3.91, 1.36, 20.34], [0.0, 2.63, 21.64], [2.63, 0.0, 21.64], [3.99, 3.99, 22.94], [1.28, 1.28, 22.94], [2.63, 2.63, 24.29], [0.0, 0.0, 24.29], [3.99, 1.28, 25.63], [1.28, 3.99, 25.63], [2.61, 0.0, 26.95], [5.23, 2.67, 26.93], [1.36, 1.41, 28.23], [3.87, 3.89, 28.27], [5.71, -0.42, 29.18], [3.06, 2.15, 29.66], [1.58, 3.7, 30.81], [4.87, 0.83, 32.27], [2.53, 4.96, 32.35], [3.72, 3.56, 45.3], [1.14, 3.56, 45.3], [2.42, 0.93, 44.7], [5.05, 4.9, 43.55], [5.05, 2.22, 43.56], [2.42, 3.56, 42.68], [1.14, 0.93, 41.72], [3.72, 0.93, 41.71], [5.05, 3.56, 40.79], [2.42, 2.25, 39.82], [2.42, 4.88, 39.82], [5.05, 0.93, 38.87], [3.75, 3.56, 37.93], [1.11, 3.57, 37.92], [2.4, 0.92, 37.03], [5.05, 4.89, 36.05], [5.06, 2.27, 36.01], [2.45, 3.54, 35.17], [1.09, 0.89, 34.13], [3.65, 0.92, 34.22], [5.11, 3.44, 32.91]], "largest_force_eV_per_A": 0.044}, "notes_on_the_results": {"known_limit": "Against measurements of liquid metals on crystals with a gap, this method's works of separation did worse than predicting no change. They are those of ideal, clean faces, and can be many times the measured ones, above all on diamond, SiC and nitrides. Our DFT code often warns that a k-mesh, which is shifted off Γ, lacks the crystal's symmetry. For 107 bulk crystals with that warning, the HSE06 gaps were within 0.1 eV of VASP's. Its effect on the slabs is untested. ", "warnings": ["Cu₂ZnGeS₄'s bare levels, and so the dipole, are those of its partly filled plane, and may be far from a real surface's. So may the line-up, where the crystals hardly bond.", "The Fermi level has reached r²SCAN's own valence band, whose carriers hold it back, so the barriers are less sure. The edges are read just behind the relaxed atoms.", "The joined cell has rearranged, moving an atom of S in Cu₂ZnGeS₄ by 1.7 Å, and another search could end elsewhere.", "The crystals have begun to react or mix, and the values include that. These atoms have lost at least half of their shortest bonds to their own crystal, and are bonded to the other: 1 S of Cu₂ZnGeS₄ (from Zn to Rh)."]}, "run_times": ["structure search with the learned potential PET-MAD and D3 (61 atoms): 150 s on 16 vCPUs (AMD EPYC).", "r²SCAN+rVV10 potentials and edges of a bulk crystal in our DFT code (8 atoms): 7 s on 16 vCPUs (AMD EPYC).", "HSE06 band edges of a bulk crystal in our DFT code (8 atoms): 18 s on 16 vCPUs (AMD EPYC).", "r²SCAN+rVV10 relaxation of a slab in our DFT code, 7 runs (21 to 61 atoms): 25 to 1,066 s each on 16 vCPUs (AMD EPYC, Intel Xeon).", "r²SCAN+rVV10 single point of a slab in our DFT code, 7 runs (21 to 61 atoms): 15 to 190 s each on 16 vCPUs (AMD EPYC, Intel Xeon)."]}